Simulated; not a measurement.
{"series": "The clean faces of TiAl in P4/mmm (123)", "what_changes": "the face and its ending", "about": "These values are gathered from the members' own records, and the series may have further members that aren't given here. A pair of members is compared in the methods that have both. The methods disagree on it if two put it in opposite orders, each by more than any stated margin, and it's otherwise too close to tell if one is within that margin. Signs are counted likewise. A percentage is null where the mean size is within the margin. Agreement between methods doesn't show that they're right.", "quantities": [{"quantity": "the surface energy, in J/m²", "methods_and_checks": ["Plane-wave PAW DFT, with no Hubbard U or spin–orbit coupling. rev-vdW-DF2 made the structures, and the other functionals are single points on those. Each energy had a search for lower electronic states, and is extrapolated to no smearing. optB88-vdW is close kin to rev-vdW-DF2, so their agreement shows little, and RPBE has no dispersion, which leaves layered and molecular crystals strained or unbound. Each slab is at least 12 Å thick, with the same ending on both sides and its middle held, and was shaken and relaxed in the face's smallest cell, so no larger reconstruction was searched. optB88-vdW and RPBE have spin on a slab only where rev-vdW-DF2 found a moment. Only up to nine faces with the smallest cells were tried, and none whose two sides can't be alike. Surface energies are at the middle of the range of chemical potentials, whose limits are where the film lies beside its neighbours among the solids that were calculated, by each functional's static energies. The indices are those of a cell with sides of 2.808, 2.808 and 4.064 Å. It has two atoms, so its (100) is the usual four-atom cell's (110), its (110) that one's (100), and its (101) that one's (111). These surface energies and work functions haven't been checked against measurements."], "members": [{"member": "(100), ending 2, whose outer planes as cut, with their depths in Å, are Al 0.0; Ti 1.4; Al 2.8; Ti 4.2", "rev-vdW-DF2": 1.78, "r²SCAN+rVV10": 1.94, "optB88-vdW": 1.66, "RPBE": 1.53}, {"member": "(110), whose outer planes as cut, with their depths in Å, are AlTi 0.0; AlTi 2.0; AlTi 4.0; AlTi 6.0", "rev-vdW-DF2": 1.83, "r²SCAN+rVV10": 1.88, "optB88-vdW": 1.73, "RPBE": 1.5}, {"member": "(101), whose outer planes as cut, with their depths in Å, are AlTi 0.0; AlTi 2.3; AlTi 4.6; AlTi 6.9", "rev-vdW-DF2": 1.89, "r²SCAN+rVV10": 1.87, "optB88-vdW": 1.79, "RPBE": 1.56}, {"member": "(001), ending 1, whose outer planes as cut, with their depths in Å, are Al 0.0; Ti 2.0; Al 4.1; Ti 6.1", "rev-vdW-DF2": 1.94, "r²SCAN+rVV10": 2.13, "optB88-vdW": 1.84, "RPBE": 1.77}, {"member": "(111), ending 1, whose outer planes as cut, with their depths in Å, are Al 0.0; Ti 0.9; Al 1.8; Ti 2.7", "rev-vdW-DF2": 2.17, "r²SCAN+rVV10": 2.37, "optB88-vdW": 2.06, "RPBE": 1.92}, {"member": "(111), ending 2, whose outer planes as cut, with their depths in Å, are Ti 0.0; Al 0.9; Ti 1.8; Al 2.7", "rev-vdW-DF2": 2.31, "r²SCAN+rVV10": 2.34, "optB88-vdW": 2.2, "RPBE": 1.94}, {"member": "(100), ending 1, whose outer planes as cut, with their depths in Å, are Ti 0.0; Al 1.4; Ti 2.8; Al 4.2", "rev-vdW-DF2": 2.56, "r²SCAN+rVV10": 2.55, "optB88-vdW": 2.47, "RPBE": 2.22}, {"member": "(001), ending 2, whose outer planes as cut, with their depths in Å, are Ti 0.0; Al 2.0; Ti 4.1; Al 6.1", "rev-vdW-DF2": 2.64, "r²SCAN+rVV10": 2.7, "optB88-vdW": 2.56, "RPBE": 2.25}], "agreement": {"margin": 0.03, "all methods": {"on_each_member's_sign": {"agree": 8, "disagree": 0}, "on_each_pair's_order": {"agree": 23, "disagree": 2, "too_close_to_tell": 3}}, "r²SCAN+rVV10 against rev-vdW-DF2": {"on_each_member's_sign": {"agree": 8, "disagree": 0}, "on_each_pair's_order": {"agree": 24, "disagree": 2, "too_close_to_tell": 2}, "mean_difference": 0.0825, "mean_absolute_difference_as_percent_of_the_mean_size": 4.2, "mean_absolute_difference_in_changes_between_members_as_percent_of_their_mean_size": 26.3}, "optB88-vdW against rev-vdW-DF2": {"on_each_member's_sign": {"agree": 8, "disagree": 0}, "on_each_pair's_order": {"agree": 28, "disagree": 0}, "mean_difference": -0.101, "mean_absolute_difference_as_percent_of_the_mean_size": 4.7, "mean_absolute_difference_in_changes_between_members_as_percent_of_their_mean_size": 3.7}, "RPBE against rev-vdW-DF2": {"on_each_member's_sign": {"agree": 8, "disagree": 0}, "on_each_pair's_order": {"agree": 24, "disagree": 0, "too_close_to_tell": 4}, "mean_difference": -0.304, "mean_absolute_difference_as_percent_of_the_mean_size": 14.2, "mean_absolute_difference_in_changes_between_members_as_percent_of_their_mean_size": 21.6}}}]}